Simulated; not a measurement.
{"formula": "Fr2TlScCl6", "space_group": "Fm-3m", "property": "effective masses", "method": {"name": "r²SCAN+rVV10 without spin–orbit coupling or phonons, as the bare bands' conductivity masses, averaged over each edge's carriers at 300 K", "program": "The DFT code and BoltzTraP2 26.3.1", "known_error": "We have no test on bands as narrow as its electrons', whose masses depend strongly on the functional, and whose real carriers often hop as small polarons, while in our tests the holes' masses of nine semiconductors were 13% off HSE06's."}, "notes": ["The distance to the next band is the least at one k-point, among the states within 0.1 eV of the edge.", "Spin–orbit coupling on its heavy atoms can change the masses markedly.", "The remaining notes are on the crystal's structure and ground state.", "Nearly all the compounds of Fr from which the hull is built are copies of like elements' compounds, so a missing competing phase is likelier than usual.", "The gap of a halide in r²SCAN+rVV10 is typically 25 to 35% too narrow, by our tests."], "structure": {"cell": {"a": 10.986}, "sites": [["Fr", "8c", 0.25, 0.25, 0.25], ["Tl", "4a", 0, 0, 0], ["Sc", "4b", 0.5, 0.5, 0.5], ["Cl", "24e", 0.2743, 0, 0]], "relaxed_in": "r²SCAN+rVV10", "starting_structure": "a guess, made by putting other elements into another crystal's structure, with its cell estimated from like compounds, by learned potentials and a fit to DFT's volumes"}, "values": {"electron_mass_mₑ": 6.7, "electron_density_of_states_mass_mₑ": 10, "effective_density_of_conduction_states_at_300_K_per_cm3": 8.3e+20, "conduction_bottom_at": "L", "distance_to_the_next_conduction_band_eV": 0.0, "hole_mass_mₑ": 0.81, "hole_density_of_states_mass_mₑ": 1.9, "effective_density_of_valence_states_at_300_K_per_cm3": 6.5e+19, "valence_top_at": "L", "distance_to_the_next_valence_band_eV": 0.95}, "ground_state": {"method": "r²SCAN+rVV10", "program": "dft", "energy_above_hull_meV_per_atom": 8, "magnetic_order": "none"}, "run_times": {"this_property": ["r²SCAN+rVV10 single point with band energies (10 atoms, 3×3×3 k-mesh, bands at 16 k-points): 16 s on 4 vCPUs (AMD EPYC).", "r²SCAN+rVV10 single point with band energies, 4 runs (10 atoms, 3×3×3 k-mesh): from 10 s (bands at 83 k-points) to 32 s (bands at 320 k-points) on 16 vCPUs, summing to 72 s.", "BoltzTraP2, band interpolation and Boltzmann transport (10 atoms, 4 bands, 180 irreducible k-points): 3 s on 4 vCPUs (AMD EPYC).", "Together these used 20 vCPU-minutes."]}}